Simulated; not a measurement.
{"reaction": "Ni(tmeda)Cl2 + NH2 → Ni(CH3N(CH2)CH2CH2N(CH3)CH3)Cl2 + NH3", "what": "Abstraction in the gas: NH2 takes H from C.", "abbreviations": {"tmeda": "tetramethylethylenediamine, C6H16N2"}, "about": "One reaction of two uncharged molecules in the gas. The first is a precursor for atomic layer or chemical vapour deposition, a fragment of one or the product of its earlier exchanges, and the other a co-reactant, etchant, by-product or radical that it may meet. Such reactions run where doses overlap, and are only analogues of those on a surface. The reaction was listed by rule, so the same pair may react faster in another way, and its molecules may never have been made. Each is taken as a monomer, though some, such as BH3 and many of Al's, dimerise. Formulas show which atoms are joined, and no multiple bonds.", "method": {"program": "PySCF 2.15.1, in Gaussian basis sets with density fitting. Elements beyond Kr have scalar-relativistic core potentials, and lighter ones no relativity.", "search": "The learned potential OrbMol-v2 searched each molecule's shapes, conformers and spins. It sought the path from random guesses with the bonds half made, and by drawing the free molecules together, and followed each saddle down on both sides. Isomers of one complex are taken to interconvert freely.", "structures": "The lowest few forms of each molecule and the lowest path's saddles were relaxed in ωB97X-D3(BJ), in def2-TZVP with def2-SVP on C and H. So were that path's intermediates, and the reactants' complex and the deepest one where the potential binds them by over 34 kJ/mol, in one whole spin. That functional also gave the harmonic vibrations (by finite differences), the dipoles, the Mayer bond orders and the Hirshfeld charges, whose free atoms are spherical, spin-restricted Hartree–Fock ones. A structure that is marked as repeated is ωB97X-V's instead, as are its vibrations.", "energies": "Single points on those structures in def2-TZVPD, with no counterpoise correction. ωB97M-V is the main method, and each molecule has the spin that is lowest in it. Open shells are unrestricted, and so is a singlet saddle, pair's complex or molecule with a partly filled d shell, where ωB97X-D3(BJ) finds that lower. Those states were tested for stability only in that functional, from which the others start. The d⁰ molecules of Cr, Ru and Os were tested too, unless a doubt says otherwise, but are taken as open shells only where all four functionals prefer that by 8 kJ/mol or more, since exact exchange favours it. Other singlet molecules are restricted and untested. r²SCAN has no exact exchange, and usually puts barriers too low. Spin–orbit coupling is left out, but for the levels of free O, OH and halogen atoms, which are from separate first-order PBE0 runs in our DFT code.", "thermal_terms": "Ideal gases at 1 bar, of rigid rotors with unscaled harmonic vibrations, each in one conformer. The entropy of modes under about 100 cm⁻¹ is damped by Grimme's formula. All the methods share these terms.", "rates": "Transition-state theory from the free reactants over each saddle, with Eckart's tunnelling. That is in series with their meeting, as hard spheres 5 Å across, and with the products' parting, by detailed balance with such a meeting (or for a single product, with its falling apart at kT/h). They're forward rates, in the limit of high pressure, with any complex in a steady state. An error of 10 kJ/mol changes one eightfold at 300 °C. The shared entropies' error can be tenfold too, and isn't in the spread."}, "known_errors": ["Against measurements on small molecules, ωB97M-V missed three of our five marks. Its reaction enthalpies are off by 7 kJ/mol on average (8%) in 27 cases with no transition metal, which passed, and by 20 (24%) in 14 with one, which missed. Its 16 rates of abstraction are off threefold on average, which passed. Its 12 other rates are off twentyfold, and their changes between like cases by 106%, which missed. The worst are its only two of transition metals: Ti(NMe2)4 with NH3 is ten million times too slow, for no known reason, and Fe(CO)4 with H2, which changes spin, 20,000 times too fast. Its 20 activation energies are off by 7 kJ/mol (42%), which missed. In that order CCSD(T), which lacks that Ti case, is off by 6%, 16%, elevenfold, eightfold and 21%. Four more cases have no calculated rate. Nearly all the rates are of silanes and germanes, and none is of Mo, W, Ru, Rh or Ir, nor of an exchange between centres, a silylation, an addition to an oxo or a transfer of O.", "In 47 random cases with a rate, most of them small, a separate search from other random starts gave one over ten times higher in 1 (2%), by 300,000 times, and over ten times lower in 2.", "DFT refines only the potential's lowest saddle for a stage, unless that fails. "], "molecules": {"Ni(tmeda)Cl2": {"spin": "triplet", "reacting_bonds": ["C–H 1.10 Å, order 0.94"], "charges_e": ["Ni +0.28", "C -0.06"], "dipole_D": 8.09, "symmetry_number": 2}, "NH2": {"spin": "doublet", "dipole_D": 1.95, "symmetry_number": 2}, "Ni(CH3N(CH2)CH2CH2N(CH3)CH3)Cl2": {"spin": "doublet", "charges_e": ["Ni +0.20"], "dipole_D": 8.56, "symmetry_number": 1}, "NH3": {"spin": "singlet", "reacting_bonds": ["N–H 1.01 Å, order 1.00"], "charges_e": ["N -0.33"], "dipole_D": 1.7, "symmetry_number": 3}}, "reaction_enthalpy_at_298_K_kJ_mol": {"ωB97M-V": -91.8, "PW6B95-D3(BJ)": -109.3, "PBE0-D3(BJ)": -103.4, "r²SCAN-D4": -122.4, "range": "30.6 kJ/mol, 29% of their mean size", "signs": "agree"}, "of_which_zero_point_kJ_mol": 7.0, "reaction_entropy_at_298_K_J_mol_K": -1.8, "ωB97M-V_reaction_free_energy_at_1_bar_kJ_mol": {"100 °C": -91.1, "200 °C": -90.8, "300 °C": -90.4, "400 °C": -89.9}, "paths": [{"whole_spin": "doublet", "tries": 224, "path": "The lowest found. A lower one may exist.", "stages": [{"repeated": "So it was repeated in ωB97X-V, which gave any structure and vibrations here. ", "imaginary_mode_cm-1": "1194i", "enthalpy_over_the_free_reactants_at_298_K_kJ_mol": {"ωB97M-V": 47.9, "PW6B95-D3(BJ)": 21.1, "PBE0-D3(BJ)": 26.3, "r²SCAN-D4": -9.3, "range": "57.2 kJ/mol, 219% of their mean size", "signs": "differ"}, "of_which_zero_point_kJ_mol": 1.5, "entropy_at_298_K_J_mol_K": -171.7, "parting": ["C–H 1.23 Å, order 0.71"], "forming": ["N–H 1.50 Å, order 0.30"], "other_bonds_between_the_two": ["Ni–N 1.93 Å, order 0.64"], "charge_on_the_first_reactants_atoms_e": -0.07, "spin_on_them": 0.53, "structure_Å": "Ni 0.00 0.00 0.00; C 2.80 -0.79 -0.90; H 2.92 -1.30 0.06; H 3.43 -1.27 -1.67; H 3.11 0.25 -0.75; N 1.39 -0.82 -1.34; C 1.34 -0.17 -2.67; H 0.32 -0.18 -3.06; H 2.03 -0.68 -3.37; H 1.66 0.88 -2.57; C 0.95 -2.23 -1.47; H 1.73 -2.81 -2.00; H 0.05 -2.24 -2.11; C 0.63 -2.90 -0.14; H 1.44 -2.71 0.59; H 0.59 -4.00 -0.30; N -0.62 -2.42 0.44; C -0.76 -2.25 1.84; H -1.19 -1.11 1.95; H 0.20 -2.23 2.37; H -1.50 -2.92 2.31; C -1.83 -2.87 -0.22; H -2.68 -2.23 0.09; H -1.75 -2.76 -1.31; H -2.06 -3.92 0.03; Cl -1.61 0.24 -1.53; Cl 1.52 0.39 1.59; N -1.32 0.27 1.38; H -1.07 0.88 2.16; H -2.29 0.42 1.10"}], "lowest_complexes_found": [{"what": "the products' complex", "enthalpy_over_the_free_reactants_at_298_K_kJ_mol": {"ωB97M-V": -147.5, "PW6B95-D3(BJ)": -158.7, "PBE0-D3(BJ)": -153.4, "r²SCAN-D4": -175.4, "range": "27.9 kJ/mol, 18% of their mean size", "signs": "agree"}, "entropy_at_298_K_J_mol_K": -146.7, "parting": ["C–H 3.22 Å, order 0.00"], "forming": ["N–H 1.01 Å, order 0.96"], "other_bonds_between_the_two": ["Ni–N 2.10 Å, order 0.44"], "charge_on_the_first_reactants_atoms_e": -0.07, "spin_on_them": 0.95}, {"what": "the reactants' complex", "enthalpy_over_the_free_reactants_at_298_K_kJ_mol": {"ωB97M-V": -72.4, "PW6B95-D3(BJ)": -82.0, "PBE0-D3(BJ)": -75.3, "r²SCAN-D4": -108.6, "range": "36.2 kJ/mol, 43% of their mean size", "signs": "agree"}, "entropy_at_298_K_J_mol_K": -165.8, "parting": ["C–H 1.10 Å, order 0.95"], "forming": ["N–H 2.58 Å, order 0.00"], "other_bonds_between_the_two": ["Ni–N 1.98 Å, order 0.67"], "charge_on_the_first_reactants_atoms_e": -0.02, "spin_on_them": 1.59}]}], "rates": {"°C": [100, 200, 300, 400], "log10_rate_constant_cm3_per_molecule_and_s": {"ωB97M-V": [-21.6, -20.2, -19.2, -18.5], "PW6B95-D3(BJ)": [-17.9, -17.3, -16.8, -16.4], "PBE0-D3(BJ)": [-18.6, -17.8, -17.3, -16.8], "r²SCAN-D4": [-14.1, -14.2, -14.2, -14.2], "range": [7.5, 6.0, 5.0, 4.3]}, "ωB97M-V_log10_chance_per_collision": [-12.4, -11.0, -10.1, -9.4], "ωB97M-V_limited_at_300_°C_by": "a saddle", "ωB97M-V_tunnelling_factor_at_the_highest_saddle": [2.8, 1.8, 1.5, 1.3]}, "doubts": ["Some of these results are doubtful; see the notes after them."], "notes_on_the_results": {"doubts": ["Ni(CH3N(CH2)CH2CH2N(CH3)CH3)Cl2 mixes spins (⟨S²⟩ is 1.21 in ωB97M-V, for 0.75), so one determinant describes it poorly, and nothing was projected out.", "The doublet saddle mixes spins (⟨S²⟩ is 1.27 in ωB97M-V, for 0.75), so one determinant describes it poorly, and nothing was projected out.", "A complex mixes spins (⟨S²⟩ is 1.29 in ωB97M-V, for 0.75), so one determinant describes it poorly, and nothing was projected out.", "A complex mixes spins (⟨S²⟩ is 1.35 in ωB97M-V, for 0.75), so one determinant describes it poorly, and nothing was projected out."]}, "run_times": ["search over shapes, conformers and spins, with the learned potential OrbMol-v2, 2 runs (26 to 27 atoms): 150 to 292 s each on 16 vCPUs (AMD EPYC).", "ωB97X-D3(BJ) relaxations and vibrations, and single points in four functionals, in PySCF, 2 runs (26 to 27 atoms): 5,583 to 6,452 s each on 16 vCPUs (AMD EPYC, Intel Xeon).", "search over shapes, conformers and spins, with the learned potential OrbMol-v2, 2 runs (3 to 4 atoms): 9 to 12 s each on 4 vCPUs (AMD EPYC).", "ωB97X-D3(BJ) relaxations and vibrations, and single points in four functionals, in PySCF, 2 runs (3 to 4 atoms): 12 to 16 s each on 4 vCPUs (AMD EPYC).", "search for a reaction's path, with the learned potential OrbMol-v2, 2 runs (30 atoms): 861 to 2,067 s each on 16 vCPUs (AMD EPYC, Intel Xeon).", "ωB97X-D3(BJ) saddle search and vibrations, and single points in four functionals, in PySCF (30 atoms): 7,512 s on 16 vCPUs (AMD EPYC).", "ωB97X-V saddle search and vibrations, and single points in four functionals, in PySCF (30 atoms): 7,649 s on 32 vCPUs (AMD EPYC).", "ωB97X-D3(BJ) relaxation of a complex, its vibrations, and single points in four functionals, in PySCF, 2 runs (30 atoms): 10,265 to 10,702 s each on 16 vCPUs (AMD EPYC, Intel Xeon)."]}